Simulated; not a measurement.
{"formula": "Mg2NbRh3", "space_group": "P-3m1", "property": "plasma frequency and Fermi velocity", "method": {"name": "r²SCAN", "program": "The DFT code and BoltzTraP2 26.3.1", "known_error": "In our tests on 28 metals, its plasma frequencies missed the measured ones by 13% in the median and were mostly too high, most of all in the magnets Fe and FeSn, at 1.7 and 2.6 times the measured."}, "notes": ["BoltzTraP2 interpolated the bands from 1661 irreducible k-points. The sums over the Fermi surface are at 300 K, without spin–orbit coupling. The plasma frequency is Drude's, unscreened. All electrons are taken to have one mean free path λ, which isn't calculated. Correlations that make electrons heavier are left out."], "structure": {"cell": {"a": 4.4, "c": 5.39}, "sites": [["Mg", "2d", "1/3", "2/3", 0.3465], ["Nb", "1a", 0, 0, 0], ["Rh", "1b", 0, 0, 0.5], ["Rh", "2d", "1/3", "2/3", 0.8468]], "relaxed_in": "r²SCAN", "starting_structure": "a guess, made by putting other elements into another crystal's structure, and relaxing or resizing it with learned potentials"}, "values": {"plasma_frequency_eV": 2.48, "rms_fermi_velocity_1e5_m_per_s": 4.46, "resistivity_times_mean_free_path_1e-16_ohm_m2": 38.0, "lowest_plasma_frequency_eV": 2.4, "highest_plasma_frequency_eV": 2.63, "resistivity_times_mean_free_path_along_best_axis_1e-16_ohm_m2": 33.4, "resistivity_times_mean_free_path_along_worst_axis_1e-16_ohm_m2": 40.8}, "ground_state": {"method": "r²SCAN", "program": "dft", "energy_above_hull_meV_per_atom": 0, "magnetic_order": "none"}, "notes_on_the_results": {"notes": ["The plasma frequency is 2.40 eV in the ab plane and 2.63 along c, with a root mean square of 2.48. On their own k-mesh, these sums have 0.18 states per eV and atom at the Fermi level.", "The resistivity times λ is 40.8 × 10⁻¹⁶ Ω m² in the ab plane and 33.4 along c, with a harmonic mean of 38.0."]}, "run_times": {"this_property": ["r²SCAN single point with band energies, 5 runs (6 atoms, 486 k-points): from 14 s (bands at 101 k-points) to 20 s (bands at 320 k-points) on 4 vCPUs (AMD EPYC), summing to 85 s.", "r²SCAN single point with band energies, 2 runs (6 atoms, 486 k-points): 9 s (bands at 606 k-points) and 12 s (bands at 1,661 k-points) on 16 vCPUs (AMD EPYC).", "BoltzTraP2, band interpolation and Boltzmann transport, 4 runs (6 atoms, 4 bands): from 5 s (101 irreducible k-points) to 23 s (1,661 irreducible k-points) on 4 vCPUs, summing to 39 s.", "Together these used 14 vCPU-minutes."]}}